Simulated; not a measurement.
{"formula": "Gd5Tc2O12", "space_group": "C2/m", "property": "magnetic ground state among collinear orders", "method": {"name": "r²SCAN", "program": "dft", "known_error": "On compounds whose moments are Gd's in our tests, it told rightly whether a magnet has a net moment or is an antiferromagnet in 74 of 88, and gave a net moment to 14 of the 68 antiferromagnets. Its competing phases and elements may have used any of our builds. Put on one zero, their energies agreed within 0.13 meV per atom in nine of ten, but about one magnetic run in fifty ended in another state."}, "notes": ["The moments are spins alone, and a site's is that within a sphere whose radius is about 0.4 of its atom's shortest bond. That holds only a third to three quarters of a 4d or 5d ion's spin.", "A label such as Gd1 counts that element's sites, in the structure's order."], "caution": "Some of these results are doubtful; see the notes after them.", "structure": {"cell": {"a": 12.527, "b": 5.715, "c": 7.547, "beta": 107.78}, "sites": [["Gd", "2a", 0, 0, 0], ["Gd", "4i", 0.3051, 0, 0.1428], ["Gd", "4i", 0.3129, 0, 0.6709], ["Tc", "4h", 0, 0.2216, 0.5], ["O", "4i", -0.0002, 0, 0.3012], ["O", "4i", 0.499, 0, 0.3265], ["O", "8j", 0.1545, 0.2515, 0.0755], ["O", "8j", 0.1621, 0.2508, 0.5812]], "relaxed_in": "r²SCAN", "starting_structure": "a guess, made by putting other elements into another crystal's structure, and relaxing or resizing it with learned potentials"}, "values": {"magnetic_order": "antiferromagnetic", "kind_of_order_is_decided_in_this_method": true, "net_moment_μB_per_formula_unit": 0.0, "site_moments_μB": {"Gd1": [6.85, -6.85], "Gd2": [6.86, -6.86], "Gd3": [6.85, -6.85], "Tc": [0.93, -0.93], "O4": [0.09, -0.09]}, "list_of_orders": [{"order": "the ground state's order (spins opposed in all of the Tc–Tc pairs at 2.40 Å, all of the Gd2–Gd3 pairs at 3.61 Å, all of the Gd1–Gd2 pairs at 3.66 Å and all of the Gd3–Tc pairs at 3.41 Å)", "energy_meV_per_magnetic_atom": -28}, {"order": "spins opposed in all of the Tc–Tc pairs at 2.40 Å, all of the Gd2–Gd3 pairs at 3.61 Å, none of the Gd1–Gd2 pairs at 3.66 Å and all of the Gd3–Tc pairs at 3.41 Å", "energy_meV_per_magnetic_atom": -27}, {"order": "spins opposed in all of the Tc–Tc pairs at 2.40 Å, none of the Gd2–Gd3 pairs at 3.61 Å, half of the Gd1–Gd2 pairs at 3.66 Å and all of the Gd3–Tc pairs at 3.41 Å", "energy_meV_per_magnetic_atom": -27}, {"order": "parallel spins (0.3 μB on Tc)", "energy_meV_per_magnetic_atom": 0}]}, "ground_state": {"method": "r²SCAN", "program": "dft", "energy_above_hull_meV_per_atom": 0}, "notes_on_the_results": {"notes": ["By their coarse meshes of k-points, the list's energies can be several meV off.", "Tc spins are opposed in all of the Tc–Tc pairs at 2.53 Å and in none at 3.18 Å. Gd spins are opposed in half of the Gd2–Gd2 pairs at 3.59 Å and in all of the Gd2–Gd3 pairs at 3.59 Å.", "This is the lowest state found from 58 collinear starts. The list's distances and energies, per Gd or Tc atom, are from rougher runs with fewer k-points, on the structure to which parallel spins first relaxed. With the two compared states relaxed and with the full k-points, this state lies 26 meV per Gd or Tc atom below parallel spins. The list leaves out further states, from −25 up.", "Parallel spins gain 13.0 meV per Gd or Tc atom when they are relaxed from the opposed order's symmetrised structure and larger moments. That shifts atoms by up to 0.06 Å, and the gain includes any tilts or other moves that come with it. The comparison of the orders is with that state.", "Without a U, the gap in r²SCAN of a compound with moments on an open d shell can be several times too narrow."]}}